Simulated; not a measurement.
{"series": "Bi clusters on monolayer MoTe₂", "what_changes": "the number of atoms", "about": "These values are gathered from the members' own records, and the series may have further members that aren't given here. A pair of members is compared in the methods that have both. The methods disagree on it if two put it in opposite orders, each by more than any stated margin, and it's otherwise too close to tell if one is within that margin. Signs are counted likewise. A percentage is null where the mean size is within the margin. Agreement between methods doesn't show that they're right.", "quantities": [{"quantity": "heaped less flat, for the whole cluster (positive if flat is lower), in eV", "methods_and_checks": ["Slab DFT in our DFT code, on the lowest flat and heaped clusters that a search with learned potentials and DFT found. Each semilocal method relaxed those, and any hybrid's or VASP's values are single points. A positive binding is a gain. One that breaks or much stretches a bond of the slab counts as reacted, and is used only where no other was found, or where most clusters react. A cluster is heaped if an atom sits on top of others, or stands over 1.2 Å above one and clearly further from the slab, so an upright one counts. Any other is called flat, and can be tilted, puckered or even three-dimensional. Either may be a saddle. This method missed our own marks against measurements. In r²SCAN+rVV10, dimers' binding on metals had a median error of 47% (0.09 eV; always guessing the measured median gives 34%), too strong in 6 of 14, with the right sign in 10 of 11 changes over 0.1 eV. Lone atoms' binding, nearly all on metals, had a median error of 26% (0.53 eV; always guessing the measured median gives 15%), too strong in 21 of 26, with the right sign in 48 of 62 changes over 0.1 eV. Whether the flat cluster of six is the lower gave the observed wetting in 50 of 59 pairs, and wrongly said 'wets' in 9 and 'does not wet' in 0, while guessing that metals alone are wetted gets 50. No nitride, silica or passivated face was among these. The search can miss a form's lowest cluster, and the slab, its mesh or a sheet's cell can be too small. A search of twice the effort from another seed, on 25 random pairs whose surface mostly stays intact, ended over 0.1 eV lower for 8 of 129 structures and as much higher for 1 (by at most 1.2 eV, or 11% of that one's binding against free atoms). It found 6 forms that the first hadn't, and missed 3. With a denser mesh (and a metal one layer thicker) or a wider sheet, the binding per atom of 12 clusters of four against free atoms moved by at most 0.09 eV (2%). Heaped less flat moved by at most 0.11 eV (10% of its mean size), but for one case whose new search missed the lowest heap, by 2.0 eV."], "members": [{"member": "2 atoms", "note": "Its own record lists doubts.", "r²SCAN+rVV10": 0.1, "PBEsol": 0.1, "rev-vdW-DF2": 0.1, "HSE06+D3(BJ)": 0.22}, {"member": "3 atoms", "note": "Its own record lists doubts.", "r²SCAN+rVV10": 1.09, "PBEsol": 1.04, "rev-vdW-DF2": 1.01}, {"member": "4 atoms", "note": "Its own record lists doubts.", "r²SCAN+rVV10": -1.4, "PBEsol": -1.64, "rev-vdW-DF2": -1.5, "HSE06+D3(BJ)": -1.32}, {"member": "5 atoms", "note": "Its own record lists doubts.", "r²SCAN+rVV10": -0.99, "PBEsol": -1.06, "rev-vdW-DF2": -0.89}, {"member": "6 atoms", "note": "Its flat form's atoms differ in height by 1.1 Å, so that form isn't a level layer. Its own record lists doubts.", "r²SCAN+rVV10": -1.71, "PBEsol": -1.76, "rev-vdW-DF2": -1.57, "HSE06+D3(BJ)": -1.7}], "agreement": {"margin": 0.05, "all methods": {"on_each_member's_sign": {"agree": 5, "disagree": 0}, "on_each_pair's_order": {"agree": 10, "disagree": 0}}, "PBEsol against r²SCAN+rVV10": {"on_each_member's_sign": {"agree": 5, "disagree": 0}, "on_each_pair's_order": {"agree": 10, "disagree": 0}, "mean_difference": -0.082, "mean_absolute_difference_as_percent_of_the_mean_size": 7.8, "mean_absolute_difference_in_changes_between_members_as_percent_of_their_mean_size": 7.0}, "rev-vdW-DF2 against r²SCAN+rVV10": {"on_each_member's_sign": {"agree": 5, "disagree": 0}, "on_each_pair's_order": {"agree": 10, "disagree": 0}, "mean_difference": 0.012, "mean_absolute_difference_as_percent_of_the_mean_size": 7.9, "mean_absolute_difference_in_changes_between_members_as_percent_of_their_mean_size": 9.3}, "HSE06+D3(BJ) against r²SCAN+rVV10": {"on_each_member's_sign": {"agree": 3, "disagree": 0}, "on_each_pair's_order": {"agree": 3, "disagree": 0}, "mean_difference": 0.07, "mean_absolute_difference_as_percent_of_the_mean_size": 6.5, "mean_absolute_difference_in_changes_between_members_as_percent_of_their_mean_size": 6.1}}}, {"quantity": "binding of the last atom, against a lone adatom, in eV", "methods_and_checks": ["Slab DFT in our DFT code, on the lowest flat and heaped clusters that a search with learned potentials and DFT found. Each semilocal method relaxed those, and any hybrid's or VASP's values are single points. A positive binding is a gain. One that breaks or much stretches a bond of the slab counts as reacted, and is used only where no other was found, or where most clusters react. A cluster is heaped if an atom sits on top of others, or stands over 1.2 Å above one and clearly further from the slab, so an upright one counts. Any other is called flat, and can be tilted, puckered or even three-dimensional. Either may be a saddle. This method missed our own marks against measurements. In r²SCAN+rVV10, dimers' binding on metals had a median error of 47% (0.09 eV; always guessing the measured median gives 34%), too strong in 6 of 14, with the right sign in 10 of 11 changes over 0.1 eV. Lone atoms' binding, nearly all on metals, had a median error of 26% (0.53 eV; always guessing the measured median gives 15%), too strong in 21 of 26, with the right sign in 48 of 62 changes over 0.1 eV. Whether the flat cluster of six is the lower gave the observed wetting in 50 of 59 pairs, and wrongly said 'wets' in 9 and 'does not wet' in 0, while guessing that metals alone are wetted gets 50. No nitride, silica or passivated face was among these. The search can miss a form's lowest cluster, and the slab, its mesh or a sheet's cell can be too small. A search of twice the effort from another seed, on 25 random pairs whose surface mostly stays intact, ended over 0.1 eV lower for 8 of 129 structures and as much higher for 1 (by at most 1.2 eV, or 11% of that one's binding against free atoms). It found 6 forms that the first hadn't, and missed 3. With a denser mesh (and a metal one layer thicker) or a wider sheet, the binding per atom of 12 clusters of four against free atoms moved by at most 0.09 eV (2%). Heaped less flat moved by at most 0.11 eV (10% of its mean size), but for one case whose new search missed the lowest heap, by 2.0 eV."], "members": [{"member": "2 atoms", "note": "Its own record lists doubts.", "r²SCAN+rVV10": 1.94, "PBEsol": 2.48, "rev-vdW-DF2": 2.47, "HSE06+D3(BJ)": 1.93}, {"member": "3 atoms", "note": "Its own record lists doubts.", "r²SCAN+rVV10": 2.12, "PBEsol": 2.35, "rev-vdW-DF2": 2.18}, {"member": "4 atoms", "note": "Its own record lists doubts.", "r²SCAN+rVV10": 2.97, "PBEsol": 3.3, "rev-vdW-DF2": 3.11}, {"member": "5 atoms", "note": "Its own record lists doubts.", "r²SCAN+rVV10": 1.27, "PBEsol": 1.55, "rev-vdW-DF2": 1.45}, {"member": "6 atoms", "note": "Its flat form's atoms differ in height by 1.1 Å, so that form isn't a level layer. Its own record lists doubts.", "r²SCAN+rVV10": 2.12, "PBEsol": 2.46, "rev-vdW-DF2": 2.31}], "agreement": {"margin": 0.05, "all methods": {"on_each_member's_sign": {"agree": 5, "disagree": 0}, "on_each_pair's_order": {"agree": 7, "disagree": 2, "too_close_to_tell": 1}}, "PBEsol against r²SCAN+rVV10": {"on_each_member's_sign": {"agree": 5, "disagree": 0}, "on_each_pair's_order": {"agree": 7, "disagree": 1, "too_close_to_tell": 2}, "mean_difference": 0.344, "mean_absolute_difference_as_percent_of_the_mean_size": 16.5, "mean_absolute_difference_in_changes_between_members_as_percent_of_their_mean_size": 19.0}, "rev-vdW-DF2 against r²SCAN+rVV10": {"on_each_member's_sign": {"agree": 5, "disagree": 0}, "on_each_pair's_order": {"agree": 7, "disagree": 2, "too_close_to_tell": 1}, "mean_difference": 0.22, "mean_absolute_difference_as_percent_of_the_mean_size": 10.6, "mean_absolute_difference_in_changes_between_members_as_percent_of_their_mean_size": 27.7}}}]}